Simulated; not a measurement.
{"formula": "Fr3Ag3As2", "space_group": "R-3m", "property": "effective masses", "method": {"name": "r²SCAN+rVV10 without spin–orbit coupling or phonons, as the bare bands' conductivity masses, averaged over each edge's carriers at 300 K", "program": "The DFT code and BoltzTraP2 26.3.1", "known_error": "In our tests against HSE06 with spin–orbit coupling, r²SCAN's mean masses were 8% off for the electrons of 12 semiconductors and 13% off for the holes of nine, which were mostly too light."}, "notes": ["A carrier's mass is the harmonic mean over directions.", "The distance to the next band is the least at one k-point, among the states within 0.1 eV of the edge.", "Spin–orbit coupling on its heavy atoms can change the masses markedly.", "Coordinates of k are in the reciprocal axes of the conventional cell.", "The remaining notes are on the crystal's structure and ground state.", "Nearly all the compounds of Fr from which the hull is built are copies of like elements' compounds, so a missing competing phase is likelier than usual.", "The gap in r²SCAN+rVV10 is typically 20 to 30% too narrow, by our tests."], "values": {"electron_mass_mₑ": 0.38, "electron_masses_by_direction_mₑ": {"in the ab plane": 0.35, "along c": 0.44}, "electron_density_of_states_mass_mₑ": 0.84, "effective_density_of_conduction_states_at_300_K_per_cm3": 1.9e+19, "conduction_bottom_at": "zone-boundary point k = (0, 0, 1.5)", "distance_to_the_next_conduction_band_eV": 0.2, "hole_mass_mₑ": 1.3, "hole_masses_by_direction_mₑ": {"in the ab plane": 1.3, "along c": 1.2}, "hole_density_of_states_mass_mₑ": 4.0, "effective_density_of_valence_states_at_300_K_per_cm3": 2e+20, "valence_top_at": "near k = (0.19, 0.41, 1)", "distance_to_the_next_valence_band_eV": 0.02}, "structure": {"cell": {"a": 6.483, "c": 22.163}, "sites": [["Fr", "3a", 0, 0, 0], ["Fr", "6c", 0, 0, 0.4091], ["Ag", "9d", 0.5, 0, 0.5], ["As", "6c", 0, 0, 0.2439]], "relaxed_in": "r²SCAN+rVV10", "starting_structure": "a guess, made by putting other elements into another crystal's structure, with its cell estimated from like compounds, by learned potentials and a fit to DFT's volumes"}, "ground_state": {"method": "r²SCAN+rVV10", "program": "dft", "energy_above_hull_meV_per_atom": 0, "magnetic_order": "none"}, "run_times": {"this_property": ["r²SCAN+rVV10 single point with band energies, 2 runs (8 atoms, 36 k-points): 38 s (bands at 1 k-point) and 42 s (bands at 28 k-points) on 4 vCPUs (Intel Xeon).", "r²SCAN+rVV10 single point with band energies, 5 runs (8 atoms, 36 k-points): from 17 s (bands at 183 k-points) to 42 s (bands at 320 k-points) on 16 vCPUs (Intel Xeon), summing to 2.3 min.", "BoltzTraP2, band interpolation and Boltzmann transport (8 atoms, 6 bands, 598 irreducible k-points): 13 s on 4 vCPUs (Intel Xeon).", "Together these used 43 vCPU-minutes."]}}